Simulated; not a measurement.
{"reaction": "Ru(C2H5)Cp(CO)2 + CH3SH → Ru(CH3S)Cp(CO)2 + C2H6", "what": "Protolysis in the gas: the CH3S of CH3SH takes the place of C2H5 on Ru, and that leaves with its H.", "abbreviations": {"Cp": "cyclopentadienyl, C5H5"}, "about": "One reaction of two uncharged molecules in the gas. The first is a precursor for atomic layer or chemical vapour deposition, a fragment of one or the product of its earlier exchanges, and the other a co-reactant, etchant, by-product or radical that it may meet. Such reactions run where doses overlap, and are only analogues of those on a surface. The reaction was listed by rule, so the same pair may react faster in another way, and its molecules may never have been made. Each is taken as a monomer, though some, such as BH3 and many of Al's, dimerise. Formulas show which atoms are joined, and no multiple bonds.", "method": {"program": "PySCF 2.15.1, in Gaussian basis sets with density fitting. Elements beyond Kr have scalar-relativistic core potentials, and lighter ones no relativity.", "search": "The learned potential OrbMol-v2 searched each molecule's shapes, conformers and spins. It sought the path from random guesses with the bonds half made, and by drawing the free molecules together, and followed each saddle down on both sides. Isomers of one complex are taken to interconvert freely.", "structures": "The lowest few forms of each molecule and the lowest path's saddles were relaxed in ωB97X-D3(BJ), in def2-TZVP with def2-SVP on C and H. So were that path's intermediates, and the reactants' complex and the deepest one where the potential binds them by over 34 kJ/mol, in one whole spin. That functional also gave the harmonic vibrations (by finite differences), the dipoles, the Mayer bond orders and the Hirshfeld charges, whose free atoms are spherical, spin-restricted Hartree–Fock ones.", "energies": "Single points on those structures in def2-TZVPD, with no counterpoise correction. ωB97M-V is the main method, and each molecule has the spin that is lowest in it. Open shells are unrestricted, and so is a singlet saddle, pair's complex or molecule with a partly filled d shell, where ωB97X-D3(BJ) finds that lower. Those states were tested for stability only in that functional, from which the others start. The d⁰ molecules of Cr, Ru and Os were tested too, unless a doubt says otherwise, but are taken as open shells only where all four functionals prefer that by 8 kJ/mol or more, since exact exchange favours it. Other singlet molecules are restricted and untested. r²SCAN has no exact exchange, and usually puts barriers too low. Spin–orbit coupling is left out, but for the levels of free O, OH and halogen atoms, which are from separate first-order PBE0 runs in our DFT code.", "thermal_terms": "Ideal gases at 1 bar, of rigid rotors with unscaled harmonic vibrations, each in one conformer. The entropy of modes under about 100 cm⁻¹ is damped by Grimme's formula. All the methods share these terms.", "rates": "Transition-state theory from the free reactants over each saddle, with Eckart's tunnelling. That is in series with their meeting, as hard spheres 5 Å across, and with the products' parting, by detailed balance with such a meeting (or for a single product, with its falling apart at kT/h). They're forward rates, in the limit of high pressure, with any complex in a steady state. An error of 10 kJ/mol changes one eightfold at 300 °C. The shared entropies' error can be tenfold too, and isn't in the spread."}, "known_errors": ["Against measurements on small molecules, ωB97M-V missed three of our five marks. Its reaction enthalpies are off by 7 kJ/mol on average (8%) in 27 cases with no transition metal, which passed, and by 20 (24%) in 14 with one, which missed. Its 16 rates of abstraction are off threefold on average, which passed. Its 12 other rates are off twentyfold, and their changes between like cases by 106%, which missed. The worst are its only two of transition metals: Ti(NMe2)4 with NH3 is ten million times too slow, for no known reason, and Fe(CO)4 with H2, which changes spin, 20,000 times too fast. Its 20 activation energies are off by 7 kJ/mol (42%), which missed. In that order CCSD(T), which lacks that Ti case, is off by 6%, 16%, elevenfold, eightfold and 21%. Four more cases have no calculated rate. Nearly all the rates are of silanes and germanes, and none is of Mo, W, Ru, Rh or Ir, nor of an exchange between centres, a silylation, an addition to an oxo or a transfer of O.", "In 47 random cases with a rate, most of them small, a separate search from other random starts gave one over ten times higher in 1 (2%), by 300,000 times, and over ten times lower in 2.", "DFT refines only the potential's lowest saddle for a stage, unless that fails. "], "molecules": {"Ru(C2H5)Cp(CO)2": {"spin": "singlet", "reacting_bonds": ["Ru–C 2.13 Å, order 0.91"], "charges_e": ["Ru +0.33"], "dipole_D": 2.94, "symmetry_number": 1}, "CH3SH": {"spin": "singlet", "reacting_bonds": ["H–S 1.34 Å, order 0.98"], "dipole_D": 1.59, "symmetry_number": 1}, "Ru(CH3S)Cp(CO)2": {"spin": "singlet", "reacting_bonds": ["Ru–S 2.37 Å, order 0.98"], "charges_e": ["Ru +0.31"], "dipole_D": 4.64, "symmetry_number": 1}, "C2H6": {"spin": "singlet", "reacting_bonds": ["H–C 1.10 Å, order 0.98"], "dipole_D": 0.0, "symmetry_number": 6}}, "reaction_enthalpy_at_298_K_kJ_mol": {"ωB97M-V": -81.6, "PW6B95-D3(BJ)": -85.6, "PBE0-D3(BJ)": -82.9, "r²SCAN-D4": -79.7, "range": "5.9 kJ/mol, 7% of their mean size", "signs": "agree"}, "of_which_zero_point_kJ_mol": 5.4, "reaction_entropy_at_298_K_J_mol_K": -14.3, "ωB97M-V_reaction_free_energy_at_1_bar_kJ_mol": {"100 °C": -76.0, "200 °C": -74.2, "300 °C": -72.3, "400 °C": -70.3}, "paths": [{"whole_spin": "singlet", "tries": 176, "path": "The lowest found. A lower one may exist.", "stages": [{"saddle_between": "the reactants' complex and the products' complex, by descents on the potential, whose saddle is like this one", "imaginary_mode_cm-1": "942i", "enthalpy_over_the_free_reactants_at_298_K_kJ_mol": {"ωB97M-V": 183.7, "PW6B95-D3(BJ)": 180.4, "PBE0-D3(BJ)": 175.6, "r²SCAN-D4": 176.7, "range": "8.1 kJ/mol, 5% of their mean size", "signs": "agree"}, "of_which_zero_point_kJ_mol": -4.5, "entropy_at_298_K_J_mol_K": -166.5, "parting": ["Ru–C 2.37 Å, order 0.53", "H–S 1.95 Å, order 0.42"], "forming": ["Ru–S 3.51 Å, order 0.07", "H–C 1.30 Å, order 0.42"], "other_bonds_between_the_two": ["Ru–H 1.91 Å, order 0.19"], "charge_on_the_first_reactants_atoms_e": 0.46, "structure_Å": "Ru 0.00 0.00 0.00; C -1.73 0.95 -1.31; H -2.34 0.07 -1.05; H -1.70 0.94 -2.41; C -2.38 2.22 -0.79; H -2.60 2.17 0.29; H -3.34 2.40 -1.31; H -1.73 3.09 -0.99; C 1.47 -0.11 1.64; H 2.21 -0.90 1.75; C 0.16 -0.11 2.22; H -0.29 -0.92 2.79; C -0.48 1.11 1.86; H -1.49 1.41 2.16; C 0.46 1.90 1.11; H 0.27 2.86 0.64; C 1.65 1.16 0.99; H 2.54 1.48 0.44; C 1.08 -0.51 -1.51; O 1.79 -0.89 -2.31; C -0.93 -1.63 -0.07; O -1.48 -2.63 -0.03; C 2.35 2.68 -1.94; H 2.41 3.27 -1.01; H 2.92 1.74 -1.78; H 2.90 3.25 -2.71; S 0.65 2.40 -2.48; H -0.46 1.23 -1.39"}]}], "rates": {"°C": [100, 200, 300, 400], "log10_rate_constant_cm3_per_molecule_and_s": {"ωB97M-V": [-40.6, -35.2, -31.6, -29.0], "PW6B95-D3(BJ)": [-40.2, -34.8, -31.3, -28.8], "PBE0-D3(BJ)": [-39.5, -34.3, -30.9, -28.4], "r²SCAN-D4": [-39.7, -34.4, -31.0, -28.5], "range": [1.1, 0.9, 0.7, 0.6]}, "ωB97M-V_log10_chance_per_collision": [-31.2, -25.8, -22.2, -19.7], "ωB97M-V_limited_at_300_°C_by": "a saddle", "ωB97M-V_tunnelling_factor_at_the_highest_saddle": [1.9, 1.4, 1.3, 1.2]}, "run_times": ["search over shapes, conformers and spins, with the learned potential OrbMol-v2, 4 runs (6 to 22 atoms): 12 to 219 s each on 4 vCPUs (AMD EPYC).", "ωB97X-D3(BJ) relaxations and vibrations, and single points in four functionals, in PySCF, 2 runs (20 to 22 atoms): 4,046 to 4,981 s each on 8 vCPUs (AMD EPYC).", "ωB97X-D3(BJ) relaxations and vibrations, and single points in four functionals, in PySCF, 2 runs (6 to 8 atoms): 34 to 39 s each on 4 vCPUs (AMD EPYC).", "search for a reaction's path, with the learned potential OrbMol-v2, 2 runs (28 atoms): 1,548 to 1,666 s each on 16 vCPUs (AMD EPYC).", "ωB97X-D3(BJ) saddle search and vibrations, and single points in four functionals, in PySCF (28 atoms): 4,836 s on 16 vCPUs (AMD EPYC)."]}